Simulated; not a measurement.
{"series": "Ordered monolayers: R–COOH → RCOO* + ½ H₂; bare W(110); 2.36 molecules per nm²", "what_changes": "the tail", "about": "These values are gathered from the members' own records, and the series may have further members that aren't given here. A pair of members is compared in the methods that have both. The methods disagree on it if two put it in opposite orders, each by more than any stated margin, and it's otherwise too close to tell if one is within that margin. Signs are counted likewise. A percentage is null where the mean size is within the margin. Agreement between methods doesn't show that they're right.", "quantities": [{"quantity": "the energy of the equation, per molecule, in eV", "methods_and_checks": ["Plane-wave PAW DFT in VASP 6.6.1, at 0 K with no vibrations. rev-vdW-DF2 relaxed the structures, and r²SCAN+rVV10, optB88-vdW and BEEF-vdW are single points on those. These calculations missed our marks against measured monolayers, as their changes of work function are off by 69 to 87%, mostly too negative, and their energies are unchecked. A second, harder search of 55 random layers found a packing over 0.1 eV lower for 3 of them, by up to 0.3 eV (16%). It moved their changes of work function, which depend strongly on the packing, by about 0.14 eV (12%) on average, and by up to 1.6 eV."], "members": [{"member": "R = 1H,1H,2H,2H-perfluorohexyl", "note": "A carboxylate has bent over, and binds through its carbon too, with two single C–O bonds. Its dipole is unlike the upright form's.", "rev-vdW-DF2": -2.74, "r²SCAN+rVV10": -2.96, "optB88-vdW": -2.97, "BEEF-vdW": -2.25}, {"member": "R = 1H,1H,2H,2H-perfluorodecyl", "note": "A carboxylate has bent over, and binds through its carbon too, with two single C–O bonds. Its dipole is unlike the upright form's.", "rev-vdW-DF2": -2.84, "r²SCAN+rVV10": -3.15, "optB88-vdW": -3.28, "BEEF-vdW": -2.45}], "agreement": {"margin": 0.1, "all methods": {"on_each_member's_sign": {"agree": 2, "disagree": 0}, "on_each_pair's_order": {"agree": 0, "disagree": 0, "too_close_to_tell": 1}}, "r²SCAN+rVV10 against rev-vdW-DF2": {"on_each_member's_sign": {"agree": 2, "disagree": 0}, "on_each_pair's_order": {"agree": 0, "disagree": 0, "too_close_to_tell": 1}, "mean_difference": -0.265, "mean_absolute_difference_as_percent_of_the_mean_size": 9.5, "mean_absolute_difference_in_changes_between_members_as_percent_of_their_mean_size": null}, "optB88-vdW against rev-vdW-DF2": {"on_each_member's_sign": {"agree": 2, "disagree": 0}, "on_each_pair's_order": {"agree": 0, "disagree": 0, "too_close_to_tell": 1}, "mean_difference": -0.335, "mean_absolute_difference_as_percent_of_the_mean_size": 12.0, "mean_absolute_difference_in_changes_between_members_as_percent_of_their_mean_size": null}, "BEEF-vdW against rev-vdW-DF2": {"on_each_member's_sign": {"agree": 2, "disagree": 0}, "on_each_pair's_order": {"agree": 0, "disagree": 0, "too_close_to_tell": 1}, "mean_difference": 0.44, "mean_absolute_difference_as_percent_of_the_mean_size": 15.8, "mean_absolute_difference_in_changes_between_members_as_percent_of_their_mean_size": null}}}, {"quantity": "the change of work function, in eV", "methods_and_checks": ["Plane-wave PAW DFT in VASP 6.6.1, at 0 K with no vibrations. rev-vdW-DF2 relaxed the structures, and r²SCAN+rVV10, optB88-vdW and BEEF-vdW are single points on those. These calculations missed our marks against measured monolayers, as their changes of work function are off by 69 to 87%, mostly too negative, and their energies are unchecked. A second, harder search of 55 random layers found a packing over 0.1 eV lower for 3 of them, by up to 0.3 eV (16%). It moved their changes of work function, which depend strongly on the packing, by about 0.14 eV (12%) on average, and by up to 1.6 eV."], "members": [{"member": "R = 1H,1H,2H,2H-perfluorohexyl", "note": "A carboxylate has bent over, and binds through its carbon too, with two single C–O bonds. Its dipole is unlike the upright form's.", "rev-vdW-DF2": 0.26, "r²SCAN+rVV10": 0.17, "optB88-vdW": 0.3, "BEEF-vdW": 0.35}, {"member": "R = 1H,1H,2H,2H-perfluorodecyl", "note": "A carboxylate has bent over, and binds through its carbon too, with two single C–O bonds. Its dipole is unlike the upright form's.", "rev-vdW-DF2": -0.09, "r²SCAN+rVV10": -0.2, "optB88-vdW": -0.05, "BEEF-vdW": 0.0}], "agreement": {"margin": 0.3, "all methods": {"on_each_member's_sign": {"agree": 0, "disagree": 0, "too_close_to_tell": 2}, "on_each_pair's_order": {"agree": 1, "disagree": 0}}, "r²SCAN+rVV10 against rev-vdW-DF2": {"on_each_member's_sign": {"agree": 0, "disagree": 0, "too_close_to_tell": 2}, "on_each_pair's_order": {"agree": 1, "disagree": 0}, "mean_difference": -0.1, "mean_absolute_difference_as_percent_of_the_mean_size": null, "mean_absolute_difference_in_changes_between_members_as_percent_of_their_mean_size": 5.7}, "optB88-vdW against rev-vdW-DF2": {"on_each_member's_sign": {"agree": 0, "disagree": 0, "too_close_to_tell": 2}, "on_each_pair's_order": {"agree": 1, "disagree": 0}, "mean_difference": 0.04, "mean_absolute_difference_as_percent_of_the_mean_size": null, "mean_absolute_difference_in_changes_between_members_as_percent_of_their_mean_size": 0.0}, "BEEF-vdW against rev-vdW-DF2": {"on_each_member's_sign": {"agree": 0, "disagree": 0, "too_close_to_tell": 2}, "on_each_pair's_order": {"agree": 1, "disagree": 0}, "mean_difference": 0.09, "mean_absolute_difference_as_percent_of_the_mean_size": null, "mean_absolute_difference_in_changes_between_members_as_percent_of_their_mean_size": 0.0}}}]}